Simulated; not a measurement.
{"formula": "Sc3Pd4In", "space_group": "R-3m", "property": "orbital make-up of the electronic states", "method": {"name": "r²SCAN, with Löwdin's projections of the states", "program": "our DFT code", "known_error": "In our tests on 61 crystals, our DFT code and VASP agreed within 0.05 eV on a centre and 1 point on a share nine times in ten, but another choice of orbitals often changes a share by 10 to 60% of itself, and typically moves a centre by 0.1 eV, or by 0.3 for an early metal's d and 0.7 for a metal's p."}, "notes": ["Our DFT code projects the states on free atoms' orbitals, made orthogonal by Löwdin's method, and our own script averages over energy, so counts and shares are approximate.", "A shell's centre is the mean energy of the middle 80% of its filled states, over all its element's atoms, and its marks are the means around their 10% and 90% points. Its count includes its share of the bonds, so a formally empty shell has one too.", "Energies are from the Fermi level, and states are counted down to −12 eV, or −17 for Sc 3d, In 5s and In 5p. A shell may have gaps between its marks, so its centre is a mean and needn't be a level. Weight in a distant band can pull a mark far out, and the centre too.", "Densities of states are of both spins, and are converged to about 5%, except beside narrow peaks and in dips. Those at the Fermi level are averaged over about 0.1 eV, so beside a steep edge they take in its tail.", "The rest of the states lies in shells that aren't named, such as most elements' outer s, or in no orbital, as between the atoms. Most metals' empty p shells aren't projected on, so their neighbours' counts and shares take in part of that weight.", "The d shell of Sc is wide enough to take in part of the neighbours' states, so its weight in the filled states and at the Fermi level can be too high.", "These states are calculated without spin–orbit coupling, which would split In 5p."], "caution": "The crystal's structure or ground state is in some doubt; see the notes after the results.", "values": {"filled_shells": {"Sc 3d": {"electrons_per_atom": 1.7, "centre_eV": -2.46, "lower_mark_eV": -4.6, "upper_mark_eV": -0.3}, "Pd 4d": {"electrons_per_atom": 9.3, "centre_eV": -3.52, "lower_mark_eV": -4.5, "upper_mark_eV": -2.4}, "In 5s": {"electrons_per_atom": 1.2, "centre_eV": -6.11, "lower_mark_eV": -7.8, "upper_mark_eV": -1.6}, "In 5p": {"electrons_per_atom": 2.5, "centre_eV": -2.81, "lower_mark_eV": -5.1, "upper_mark_eV": -0.3}}, "states_at_the_fermi_level_per_eV_per_atom": 0.5, "mean_states_per_eV_per_atom_in_ranges_from_the_fermi_level": {"−1.5 to 0 eV": 0.48, "−0.3 to 0 eV": 0.6, "0 to 0.3 eV": 0.47, "0 to 1.5 eV": 0.7}, "shares_at_the_fermi_level_percent": {"Sc 3d": 45, "Pd 4d": 19, "In 5p": 13, "In 5s": 2, "the rest": 21}, "states_at_the_fermi_level_per_eV_per_atom_of_its_element": {"Sc 3d": 0.59, "Pd 4d": 0.19, "In 5s": 0.067, "In 5p": 0.52}}, "structure": {"cell": {"a": 4.637, "c": 22.761}, "sites": [["Sc", "3a", 0, 0, 0], ["Sc", "6c", 0, 0, 0.2465], ["Pd", "6c", 0, 0, 0.1201], ["Pd", "6c", 0, 0, 0.3716], ["In", "3b", 0, 0, 0.5]], "relaxed_in": "r²SCAN", "starting_structure": "a guess, made by putting other elements into another crystal's structure, and relaxing or resizing it with learned potentials"}, "ground_state": {"method": "r²SCAN", "program": "our DFT code", "energy_above_hull_meV_per_atom": 2, "magnetic_order": "none"}, "notes_on_the_results": {"notes": ["Within 1.5 eV of the Fermi level the density of states, per eV and atom and averaged over about 0.1 eV, is highest (0.97) at +1.20 eV. Within 1.5 eV of the Fermi level it is lowest (0.25) at −1.15 eV.", "The remaining notes are on the crystal's structure and ground state.", "Learned potentials relaxed some other structures of this formula and put them higher, and DFT didn't calculate them, so one may still be lower."]}, "run_times": {"this_property": ["Our DFT code, r²SCAN single point with density of states (8 atoms, 9×9×9 k-mesh, 17×17×17 k-mesh for the density of states): 27 s on 16 vCPUs (AMD EPYC)."]}}